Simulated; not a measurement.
{"formula": "Nb3Mo4", "space_group": "I4/mmm", "property": "plasma frequency and Fermi velocity", "method": {"name": "r²SCAN", "program": "The DFT code and BoltzTraP2 26.3.1", "known_error": "In our tests on 28 metals, its plasma frequencies missed the measured ones by 13% in the median and were mostly too high, most of all in the magnets Fe and FeSn, at 1.7 and 2.6 times the measured."}, "notes": ["BoltzTraP2 interpolated the bands from 1106 irreducible k-points. The sums over the Fermi surface are at 300 K, without spin–orbit coupling. The plasma frequency is Drude's, unscreened. All electrons are taken to have one mean free path λ, which isn't calculated. Correlations that make electrons heavier are left out."], "caution": "The crystal's structure or ground state is in some doubt; see the notes after the results.", "structure": {"cell": {"a": 3.206, "c": 22.523}, "sites": [["Nb", "2a", 0, 0, 0], ["Nb", "4e", 0, 0, 0.1427], ["Mo", "4e", 0, 0, 0.2834], ["Mo", "4e", 0, 0, 0.4279]], "relaxed_in": "r²SCAN", "starting_structure": "a guess, made by putting other elements into another crystal's structure, and relaxing or resizing it with learned potentials"}, "values": {"plasma_frequency_eV": 7.37, "rms_fermi_velocity_1e5_m_per_s": 7.93, "resistivity_times_mean_free_path_1e-16_ohm_m2": 7.65, "lowest_plasma_frequency_eV": 6.83, "highest_plasma_frequency_eV": 7.62, "resistivity_times_mean_free_path_along_best_axis_1e-16_ohm_m2": 7.17, "resistivity_times_mean_free_path_along_worst_axis_1e-16_ohm_m2": 8.81}, "ground_state": {"method": "r²SCAN", "program": "dft", "energy_above_hull_meV_per_atom": 2, "magnetic_order": "none"}, "notes_on_the_results": {"notes": ["The plasma frequency is 7.62 eV in the ab plane and 6.83 along c, with a root mean square of 7.37. On their own k-mesh, these sums have 0.55 states per eV and atom at the Fermi level.", "The resistivity times λ is 7.17 × 10⁻¹⁶ Ω m² in the ab plane and 8.81 along c, with a harmonic mean of 7.65.", "The remaining notes are on the crystal's structure and ground state.", "Learned potentials relaxed some other structures of this formula and put them higher, and DFT didn't calculate them, so one may still be lower."]}, "run_times": {"this_property": ["r²SCAN single point with band energies, 2 runs (7 atoms, 400 k-points): 13 s (bands at 72 k-points) and 24 s (bands at 198 k-points) on 4 vCPUs (AMD EPYC).", "r²SCAN single point with band energies, 5 runs (7 atoms, 400 k-points): from 7 s (bands at 456 k-points) to 14 s (bands at 320 k-points) on 16 vCPUs (AMD EPYC), summing to 55 s.", "BoltzTraP2, band interpolation and Boltzmann transport, 4 runs (7 atoms): from 11 s (9 bands, 456 irreducible k-points) to 21 s (9 bands, 1,106 irreducible k-points) on 4 vCPUs, summing to 59 s.", "Together these used 21 vCPU-minutes."]}}